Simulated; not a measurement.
{"formula": "Mg15ZnO16", "space_group": "P4/mmm", "property": "Bader charges", "method": {"name": "r²SCAN, with Bader's analysis of the density", "program": "our DFT code", "known_error": "In our tests on over 100 crystals, our DFT code's and VASP's mean charges of an element differed by 0.01 e in the median, and by about 0.3 e at most, in perchlorates, where our DFT code's match a calculation with all the electrons."}, "notes": ["Sites are numbered by element in the order of the structure's list, and are given only where an element's atoms differ by 0.05 e or more.", "A Bader charge is not an oxidation state: in a salt it's usually smaller, and in an alloy it also counts how the atoms share the space.", "Our own script averages the atoms' charges, and gives any maximum of the density on a bond between two like atoms of a non-metal or metalloid to those atoms.", "The remaining notes are on the crystal's structure and ground state.", "The gap in r²SCAN is typically 20 to 30% too narrow, by our tests."], "values": {"mean_charges_e": {"Mg": 1.74, "Zn": 1.3, "O": -1.72}, "charges_of_unlike_sites_e": {"O1": -1.74, "O2": -1.67, "O3": -1.74, "O4": -1.74, "O5": -1.67}, "mean_basin_volumes_Å3": {"Mg": 4.5, "Zn": 8.5, "O": 13.9}}, "structure": {"cell": {"a": 5.952, "c": 8.418}, "sites": [["Mg", "1a", 0, 0, 0], ["Mg", "1b", 0, 0, 0.5], ["Mg", "1c", 0.5, 0.5, 0], ["Mg", "2e", 0, 0.5, 0.5], ["Mg", "2f", 0, 0.5, 0], ["Mg", "8r", 0.25, 0.25, 0.2501], ["Zn", "1d", 0.5, 0.5, 0.5], ["O", "2g", 0, 0, 0.2497], ["O", "2h", 0.5, 0.5, 0.2471], ["O", "4i", 0, 0.5, 0.2504], ["O", "4j", 0.2499, 0.2499, 0], ["O", "4k", 0.2473, 0.2473, 0.5]], "relaxed_in": "r²SCAN", "starting_structure": "a guess, made by putting other elements into another crystal's structure, and relaxing or resizing it with learned potentials"}, "ground_state": {"method": "r²SCAN", "program": "our DFT code", "energy_above_hull_meV_per_atom": 6, "magnetic_order": "none"}, "run_times": {"this_property": ["Our DFT code, r²SCAN single point with Bader charges (32 atoms, 150 k-points): 18 s on 4 vCPUs (AMD EPYC)."]}}